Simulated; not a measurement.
{"formula": "NaLaSiS4", "space_group": "P2_1", "property": "band gap", "method": {"name": "HSE06, without phonons or spin–orbit coupling, but for the values that name the coupling", "program": "dft", "known_error": "In our tests on 150 semiconductors to which it gave 1 to 4 eV, HSE06 missed the measured gap by 0.3 eV on average, and was up to about 1 eV too narrow in ionic ones."}, "notes": ["HSE06's band edges were sought on its k-mesh, at points where the ground state's bands lie at or near their edges, and where its own levels pointed to a narrower gap. So a place that symmetry doesn't fix is usually taken from those bands, and is only rough.", "Coordinates of k are in the reciprocal axes of the conventional cell."], "structure": {"cell": {"a": 6.557, "b": 6.665, "c": 8.042, "beta": 105.15}, "sites": [["Na", "2a", 0.2461, 0, 0.4451], ["La", "2a", 0.273, 0.9697, 0.9473], ["Si", "2a", 0.2729, 0.4414, 0.2002], ["S", "2a", 0.0672, 0.4202, 0.3593], ["S", "2a", 0.1095, 0.4118, 0.9337], ["S", "2a", 0.4616, 0.7054, 0.2402], ["S", "2a", 0.4958, 0.7097, 0.7487]], "relaxed_in": "r²SCAN", "starting_structure": "a guess, made by putting other elements into another crystal's structure, and relaxing or resizing it with learned potentials"}, "values": {"band_gap_eV": 3.72, "gap_type": "indirect", "valence_top_at": "near k = (0.37, 0, 0.34)", "conduction_bottom_at": "zone-boundary point k = (0.5, 0, 0)", "least_direct_gap_eV": 3.8, "least_direct_gap_at": "near k = (0.34, 0, 0.09)", "band_gap_with_spin_orbit_eV": 3.72}, "ground_state": {"method": "r²SCAN", "program": "dft", "energy_above_hull_meV_per_atom": 0, "band_gap_eV": 3.17, "magnetic_order": "none"}, "notes_on_the_results": {"notes": ["At their nearest, the two edges' k-points lie 0.27 Å⁻¹ apart.", "Spin–orbit coupling doesn't change the gap in r²SCAN on this structure, and so is taken not to change HSE06's."]}, "run_times": {"this_property": ["HSE06 single point with band energies (14 atoms, 3×3×3 k-mesh, bands at 9 k-points): 20 s on 16 vCPUs (Intel Xeon).", "r²SCAN+SOC single point with band energies (14 atoms, 30 k-points, with a search for the band edges over many further k-points): 60 s on 16 vCPUs (AMD EPYC).", "Together these used 21 vCPU-minutes.", "Of these, the runs added for a study of the band edges with spin–orbit coupling (methods run: r²SCAN+SOC) used 16 vCPU-minutes.", "A calculation may also rest on runs that weren't added for it."]}}